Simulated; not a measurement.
{"series": "Wet etching by H₃O⁺ (hydrolysis), with 4 further water molecules: Si–NHSiH₃, with NH₂ or OH on the centre", "what_changes": "the number of OH groups on the centre", "about": "These values are gathered from the members' own records, and the series may have further members that aren't given here. A pair of members is compared in the methods that have both. The methods disagree on it if two put it in opposite orders, each by more than any stated margin, and it's otherwise too close to tell if one is within that margin. Signs are counted likewise. A percentage is null where the mean size is within the margin. Agreement between methods doesn't show that they're right.", "quantities": [{"quantity": "the free-energy barrier at 25 °C, in kJ/mol, as the largest rise from the separate reactants, their complex or an intermediate", "methods_and_checks": ["Each cluster is a free molecule, whose name gives the bond that breaks after a dash, or as atoms 1 and 2 of its SMILES, and one step's rate isn't a film's etch rate. The functionals' values are def2-TZVPD single points by PySCF 2.15.1, in SMD water unless another continuum is named, on B3LYP-D4's structures, which a learned potential proposed, and with B3LYP-D4's vibrations. Any CCSD(T) is Psi4 1.11's DLPNO, with MP2's correction to the basis limit and ωB97M-V's solvation. The separate reactants are the cluster alone, and the etchant with its waters, each at 1 mol/L but for water, which is pure. Every method's barrier is along the path whose top is the lowest found by ωB97M-V, though it may start from a minimum beside that path, and every method's highest free energy is on that same path, which needn't be the lowest by the other methods. These calculations missed their check against measurements. ωB97M-V's barriers are 13 kJ/mol (17%) off on average for molecules in water, and order 49 of 53 clearly different pairs rightly, but its differences are about as far off as the measured ones are large. Against films' etch rates it's 27 kJ/mol (30%) off for Si, Ge and their compounds, and 44 (54%) too low for metals' oxides. It orders only 24 of 35 clear pairs of films rightly, and wrongly makes nitride faster than silica in dilute HF, and Ge slower than Si in H₂O₂.", "Water's own path also runs in such a bath, so a barrier above water's doesn't mean that this etchant slows the step."]}, {"quantity": "the path's highest free energy above the separate reactants at 25 °C, in kJ/mol", "methods_and_checks": ["Each cluster is a free molecule, whose name gives the bond that breaks after a dash, or as atoms 1 and 2 of its SMILES, and one step's rate isn't a film's etch rate. The functionals' values are def2-TZVPD single points by PySCF 2.15.1, in SMD water unless another continuum is named, on B3LYP-D4's structures, which a learned potential proposed, and with B3LYP-D4's vibrations. Any CCSD(T) is Psi4 1.11's DLPNO, with MP2's correction to the basis limit and ωB97M-V's solvation. The separate reactants are the cluster alone, and the etchant with its waters, each at 1 mol/L but for water, which is pure. Every method's barrier is along the path whose top is the lowest found by ωB97M-V, though it may start from a minimum beside that path, and every method's highest free energy is on that same path, which needn't be the lowest by the other methods. These calculations missed their check against measurements. ωB97M-V's barriers are 13 kJ/mol (17%) off on average for molecules in water, and order 49 of 53 clearly different pairs rightly, but its differences are about as far off as the measured ones are large. Against films' etch rates it's 27 kJ/mol (30%) off for Si, Ge and their compounds, and 44 (54%) too low for metals' oxides. It orders only 24 of 35 clear pairs of films rightly, and wrongly makes nitride faster than silica in dilute HF, and Ge slower than Si in H₂O₂.", "Water's own path also runs in such a bath, so a barrier above water's doesn't mean that this etchant slows the step."], "members": [{"member": "Si(NH₂)₂(OH)–NHSiH₃", "ωB97M-V": -4.0, "PBE0-D3(BJ)": -3.0, "r²SCAN-D4": -3.0, "LC-ωPBE-D3(BJ)": -5.5, "ωB97M-V in C-PCM": -3.4}, {"member": "Si(OH)₃–NHSiH₃", "ωB97M-V": 33.5, "PBE0-D3(BJ)": 35.5, "r²SCAN-D4": 32.3, "LC-ωPBE-D3(BJ)": 36.1, "ωB97M-V in C-PCM": 33.1}], "agreement": {"margin": 4.0, "all methods": {"on_each_member's_sign": {"agree": 1, "disagree": 0, "too_close_to_tell": 1}, "on_each_pair's_order": {"agree": 1, "disagree": 0}}, "PBE0-D3(BJ) against ωB97M-V": {"on_each_member's_sign": {"agree": 1, "disagree": 0, "too_close_to_tell": 1}, "on_each_pair's_order": {"agree": 1, "disagree": 0}, "mean_difference": 1.5, "mean_absolute_difference_as_percent_of_the_mean_size": 8.0, "mean_absolute_difference_in_changes_between_members_as_percent_of_their_mean_size": 2.7}, "r²SCAN-D4 against ωB97M-V": {"on_each_member's_sign": {"agree": 1, "disagree": 0, "too_close_to_tell": 1}, "on_each_pair's_order": {"agree": 1, "disagree": 0}, "mean_difference": -0.1, "mean_absolute_difference_as_percent_of_the_mean_size": 5.9, "mean_absolute_difference_in_changes_between_members_as_percent_of_their_mean_size": 5.9}, "LC-ωPBE-D3(BJ) against ωB97M-V": {"on_each_member's_sign": {"agree": 1, "disagree": 0, "too_close_to_tell": 1}, "on_each_pair's_order": {"agree": 1, "disagree": 0}, "mean_difference": 0.55, "mean_absolute_difference_as_percent_of_the_mean_size": 10.9, "mean_absolute_difference_in_changes_between_members_as_percent_of_their_mean_size": 10.9}, "ωB97M-V in C-PCM against ωB97M-V": {"on_each_member's_sign": {"agree": 1, "disagree": 0, "too_close_to_tell": 1}, "on_each_pair's_order": {"agree": 1, "disagree": 0}, "mean_difference": 0.1, "mean_absolute_difference_as_percent_of_the_mean_size": 2.7, "mean_absolute_difference_in_changes_between_members_as_percent_of_their_mean_size": 2.7}}}]}